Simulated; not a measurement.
{"series": "Wet etching by water, helped by H₂SO₄, with 3 further water molecules: Si–OSiH₃, with F or OSiH₃ on the centre", "what_changes": "the number of OSiH₃ groups on the centre", "about": "These values are gathered from the members' own records, and the series may have further members that aren't given here. A pair of members is compared in the methods that have both. The methods disagree on it if two put it in opposite orders, each by more than any stated margin, and it's otherwise too close to tell if one is within that margin. Signs are counted likewise. A percentage is null where the mean size is within the margin. Agreement between methods doesn't show that they're right.", "quantities": [{"quantity": "the free-energy barrier at 25 °C, in kJ/mol, as the largest rise from the separate reactants, their complex or an intermediate", "methods_and_checks": ["Each cluster is a free molecule, whose name gives the bond that breaks after a dash, or as atoms 1 and 2 of its SMILES, and one step's rate isn't a film's etch rate. The functionals' values are def2-TZVPD single points by PySCF 2.15.1, in SMD water unless another continuum is named, on B3LYP-D4's structures, which a learned potential proposed, and with B3LYP-D4's vibrations. Any CCSD(T) is Psi4 1.11's DLPNO, with MP2's correction to the basis limit and ωB97M-V's solvation. The separate reactants are the cluster alone, and the etchant with its waters, each at 1 mol/L but for water, which is pure. Every method's barrier is along the path whose top is the lowest found by ωB97M-V, though it may start from a minimum beside that path, and every method's highest free energy is on that same path, which needn't be the lowest by the other methods. These calculations missed their check against measurements. ωB97M-V's barriers are 13 kJ/mol (17%) off on average for molecules in water, and order 49 of 53 clearly different pairs rightly, but its differences are about as far off as the measured ones are large. Against films' etch rates it's 27 kJ/mol (30%) off for Si, Ge and their compounds, and 44 (54%) too low for metals' oxides. It orders only 24 of 35 clear pairs of films rightly, and wrongly makes nitride faster than silica in dilute HF, and Ge slower than Si in H₂O₂.", "Water's own path also runs in such a bath, so a barrier above water's doesn't mean that this etchant slows the step.", "The etchant's parts start together, and the cost of bringing them together from a dilute bath is left out."], "members": [{"member": "SiF₃–OSiH₃", "note": "Associative. Its zero leaves out the coming together of HSO₄⁻ and H₃O⁺ from a dilute bath, whose free energy is +13 kJ/mol by ωB97M-V at 1 mol/L, from three waters round each.", "ωB97M-V": 45.8, "PBE0-D3(BJ)": 50.7, "r²SCAN-D4": 46.5, "LC-ωPBE-D3(BJ)": 49.2, "ωB97M-V in C-PCM": 54.8}, {"member": "Si(OSiH₃)F₂–OSiH₃", "note": "Associative. Its zero leaves out the coming together of HSO₄⁻ and H₃O⁺ from a dilute bath, whose free energy is +13 kJ/mol by ωB97M-V at 1 mol/L, from three waters round each.", "ωB97M-V": 58.9, "PBE0-D3(BJ)": 64.4, "r²SCAN-D4": 58.6, "LC-ωPBE-D3(BJ)": 63.0, "ωB97M-V in C-PCM": 60.8}, {"member": "Si(OSiH₃)₂F–OSiH₃", "note": "Associative. Its zero leaves out the coming together of HSO₄⁻ and H₃O⁺ from a dilute bath, whose free energy is +13 kJ/mol by ωB97M-V at 1 mol/L, from three waters round each.", "ωB97M-V": 75.2, "PBE0-D3(BJ)": 74.4, "r²SCAN-D4": 68.1, "LC-ωPBE-D3(BJ)": 68.8, "ωB97M-V in C-PCM": 81.4}], "agreement": {"margin": 4.0, "all methods": {"on_each_member's_sign": {"agree": 3, "disagree": 0}, "on_each_pair's_order": {"agree": 3, "disagree": 0}}, "PBE0-D3(BJ) against ωB97M-V": {"on_each_member's_sign": {"agree": 3, "disagree": 0}, "on_each_pair's_order": {"agree": 3, "disagree": 0}, "mean_difference": 3.2, "mean_absolute_difference_as_percent_of_the_mean_size": 6.2, "mean_absolute_difference_in_changes_between_members_as_percent_of_their_mean_size": 21.4}, "r²SCAN-D4 against ωB97M-V": {"on_each_member's_sign": {"agree": 3, "disagree": 0}, "on_each_pair's_order": {"agree": 3, "disagree": 0}, "mean_difference": -2.23, "mean_absolute_difference_as_percent_of_the_mean_size": 4.5, "mean_absolute_difference_in_changes_between_members_as_percent_of_their_mean_size": 26.5}, "LC-ωPBE-D3(BJ) against ωB97M-V": {"on_each_member's_sign": {"agree": 3, "disagree": 0}, "on_each_pair's_order": {"agree": 3, "disagree": 0}, "mean_difference": 0.367, "mean_absolute_difference_as_percent_of_the_mean_size": 7.7, "mean_absolute_difference_in_changes_between_members_as_percent_of_their_mean_size": 35.7}, "ωB97M-V in C-PCM against ωB97M-V": {"on_each_member's_sign": {"agree": 3, "disagree": 0}, "on_each_pair's_order": {"agree": 3, "disagree": 0}, "mean_difference": 5.7, "mean_absolute_difference_as_percent_of_the_mean_size": 9.5, "mean_absolute_difference_in_changes_between_members_as_percent_of_their_mean_size": 24.1}}}, {"quantity": "the path's highest free energy above the separate reactants at 25 °C, in kJ/mol", "methods_and_checks": ["Each cluster is a free molecule, whose name gives the bond that breaks after a dash, or as atoms 1 and 2 of its SMILES, and one step's rate isn't a film's etch rate. The functionals' values are def2-TZVPD single points by PySCF 2.15.1, in SMD water unless another continuum is named, on B3LYP-D4's structures, which a learned potential proposed, and with B3LYP-D4's vibrations. Any CCSD(T) is Psi4 1.11's DLPNO, with MP2's correction to the basis limit and ωB97M-V's solvation. The separate reactants are the cluster alone, and the etchant with its waters, each at 1 mol/L but for water, which is pure. Every method's barrier is along the path whose top is the lowest found by ωB97M-V, though it may start from a minimum beside that path, and every method's highest free energy is on that same path, which needn't be the lowest by the other methods. These calculations missed their check against measurements. ωB97M-V's barriers are 13 kJ/mol (17%) off on average for molecules in water, and order 49 of 53 clearly different pairs rightly, but its differences are about as far off as the measured ones are large. Against films' etch rates it's 27 kJ/mol (30%) off for Si, Ge and their compounds, and 44 (54%) too low for metals' oxides. It orders only 24 of 35 clear pairs of films rightly, and wrongly makes nitride faster than silica in dilute HF, and Ge slower than Si in H₂O₂.", "Water's own path also runs in such a bath, so a barrier above water's doesn't mean that this etchant slows the step.", "The etchant's parts start together, and the cost of bringing them together from a dilute bath is left out."], "members": [{"member": "SiF₃–OSiH₃", "ωB97M-V": 45.8, "PBE0-D3(BJ)": 50.7, "r²SCAN-D4": 46.5, "LC-ωPBE-D3(BJ)": 49.2, "ωB97M-V in C-PCM": 54.8}, {"member": "Si(OSiH₃)F₂–OSiH₃", "ωB97M-V": 58.9, "PBE0-D3(BJ)": 64.4, "r²SCAN-D4": 58.6, "LC-ωPBE-D3(BJ)": 63.0, "ωB97M-V in C-PCM": 60.8}, {"member": "Si(OSiH₃)₂F–OSiH₃", "ωB97M-V": 75.2, "PBE0-D3(BJ)": 74.4, "r²SCAN-D4": 68.1, "LC-ωPBE-D3(BJ)": 68.8, "ωB97M-V in C-PCM": 81.4}], "agreement": {"margin": 4.0, "all methods": {"on_each_member's_sign": {"agree": 3, "disagree": 0}, "on_each_pair's_order": {"agree": 3, "disagree": 0}}, "PBE0-D3(BJ) against ωB97M-V": {"on_each_member's_sign": {"agree": 3, "disagree": 0}, "on_each_pair's_order": {"agree": 3, "disagree": 0}, "mean_difference": 3.2, "mean_absolute_difference_as_percent_of_the_mean_size": 6.2, "mean_absolute_difference_in_changes_between_members_as_percent_of_their_mean_size": 21.4}, "r²SCAN-D4 against ωB97M-V": {"on_each_member's_sign": {"agree": 3, "disagree": 0}, "on_each_pair's_order": {"agree": 3, "disagree": 0}, "mean_difference": -2.23, "mean_absolute_difference_as_percent_of_the_mean_size": 4.5, "mean_absolute_difference_in_changes_between_members_as_percent_of_their_mean_size": 26.5}, "LC-ωPBE-D3(BJ) against ωB97M-V": {"on_each_member's_sign": {"agree": 3, "disagree": 0}, "on_each_pair's_order": {"agree": 3, "disagree": 0}, "mean_difference": 0.367, "mean_absolute_difference_as_percent_of_the_mean_size": 7.7, "mean_absolute_difference_in_changes_between_members_as_percent_of_their_mean_size": 35.7}, "ωB97M-V in C-PCM against ωB97M-V": {"on_each_member's_sign": {"agree": 3, "disagree": 0}, "on_each_pair's_order": {"agree": 3, "disagree": 0}, "mean_difference": 5.7, "mean_absolute_difference_as_percent_of_the_mean_size": 9.5, "mean_absolute_difference_in_changes_between_members_as_percent_of_their_mean_size": 24.1}}}]}